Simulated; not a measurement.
{"material": "P6₃/mcm Zr₅Ge₃(10-10) on F-43m SiGe(110)", "family": "metals on semiconductors and insulators", "design": {"substrate": "SiGe", "film": "Zr5Ge3", "fit": 1}, "method": "One abrupt interface between two stoichiometric slabs in vacuum, at 0 K, with the film strained to the substrate. Indices are on the axes of each space group's standard setting. Each crystal was relaxed beforehand in r²SCAN+rVV10 in VASP. The learned potential PET-MAD ranked its faces and endings, and with D3 chose the arrangement, and but for magnetic metals and some other magnets set the film's thinning and inner displacements and each slab's far face, which DFT holds as they are. r²SCAN+rVV10 in our DFT code (PAW, 480 eV, dipole correction) relaxed up to 6 Å on each side of the interface, and the same atoms of each slab alone, for up to three pairs of endings. The values are those of the pair with the highest work of separation less the cost of its two cuts, which is the potential's less what the bare slabs gain in DFT. Band edges are those of the unstrained bulk crystals in HSE06, plus any spin–orbit shift from r²SCAN in VASP, lined up by the atoms' potentials in each slab's middle, and followed to the interface along any field there.", "check_against_measurements": {"summary": "The barriers were compared with published measurements on 249 pairs, whatever face was measured and with a pair's two barriers related by its measured gap, and were 0.45 eV off for electrons and 0.53 for holes (root mean square), with the largest misses on wide gaps. Their differences between two substrates under one metal beat predicting none, though for electrons only narrowly without the gaps of over 5 eV, but those between two metals on one substrate didn't: they were 0.44 eV off against 0.38, though 70% of those measured at 0.2 eV or more had the right sign. The works were compared with those of 62 pairs, mostly from liquid drops on ceramics or glass and then raised by 28% (the median by which the solid metals' calculated surface energies exceed their liquids' measured surface tensions), and were 0.76 J/m² too high on average, most of all on nitrides, SiC and diamond, and their differences were worse than predicting none (1.04 against 0.54 J/m²). The dipole is unchecked. Where two metals' barriers were calculated to differ by 0.65 eV or more, the measured difference was typically a third of that, so a ranking of metals is the calculation's, and may not hold in real contacts. The 25 electron barriers that were calculated at 0.6 eV or less, with 1.5 eV or more for holes, were 0.5 eV too low on average. About a fifth of the library was added after this comparison: most of its magnets, ordered alloys and semimetals, every crystal of over 24 atoms, and those with Pr, Nd or a noble gas. Eleven electron barriers with those metals, seven of them Cr's, were then 0.77 eV off, or 0.43 without Cr on BN, which was 2.2 eV too low. Three more were stopped unfinished.", "properties": {"electron barrier": {"bar": "missed, with an error in a change of substrate of 0.63 eV, against a bar of 0.40 and 1.31 for predicting no change", "least_change_taken_as_resolved": "0.65 eV"}, "hole barrier": {"bar": "missed, with an error in a change of substrate of 0.80 eV, against a bar of 0.40 and 1.71 for predicting no change", "least_change_taken_as_resolved": "0.8 eV"}}, "failed": {"a barrier's change between two metals on one substrate": "an error of 0.44 eV, against a bar of 0.40 and 0.38 for predicting no change", "work of separation": "an error in a change of 1.04 J/m², against a bar of 0.45 and 0.54 for predicting no change"}}, "known_limit": "Against measurements of liquid metals on crystals with a gap, this method's works of separation did worse than predicting no change. They are those of ideal, clean faces, and can be many times the measured ones, above all on diamond, SiC and nitrides. Our DFT code often warns that a k-mesh, which is shifted off Γ, lacks the crystal's symmetry. For 107 bulk crystals with that warning, the HSE06 gaps were within 0.1 eV of VASP's. Its effect on the slabs is untested.", "warnings": ["Nothing tests how far the two crystals would react in time, or whether this interface could be grown. Other faces, endings or oxygen contents can give very different values."], "caution": "Some of these results are doubtful; see the notes after them.", "substrate": {"formula": "SiGe", "space_group": "F-43m", "lattice_lengths_A": [5.53, 5.53, 5.53], "face": "(110)", "cells_in_the_ending": 1, "outer_planes_before_relaxing": "SiGe, SiGe at 2.0 Å", "on_the_relaxed_bare_face": "each element's outermost atom lies at a depth of 0.0 Å for Ge and 0.8 Å for Si", "hse06_gap_eV": 1.01, "r2scan_rvv10_gap_without_spin_orbit_coupling_eV": 0.72, "spin_orbit_coupling_included": true, "bare_ionisation_energy_eV": 5.18, "bare_electron_affinity_eV": 4.17}, "film": {"formula": "Zr5Ge3", "space_group": "P6_3/mcm", "lattice_lengths_A": [8.062, 8.062, 5.594], "face": "(10-10)", "cells_in_the_ending": 1, "outer_planes_before_relaxing": "Zr₂, Zr₂ at 0.6 Å, Ge₂ at 0.9 Å, Ge₂ at 2.5 Å", "on_the_relaxed_bare_face": "each element's outermost atom lies at a depth of 0.0 Å for Zr and 0.7 Å for Ge", "note": "The lattice lengths are the unstrained crystal's, and the bare levels the strained film's.", "bare_work_function_eV": 3.83}, "fit": "1 cell of Zr₅Ge₃(10-10) on 2 of SiGe(110), with [0001] along [001], in 43.3 Å² and 84 atoms; the film is strained by −1.1% and −3.0% in the plane and +1.6% along its normal", "values": {"electron_barrier_eV": 0.68, "hole_barrier_eV": 0.33, "work_of_separation_J_per_m2": 3.22, "shortest_distance_across_A": 2.58, "interface_dipole_eV": -1.02}, "standard_errors": {}, "definitions": {"electron_barrier_eV": "The substrate's conduction edge less the Fermi level.", "hole_barrier_eV": "The Fermi level less the substrate's valence edge.", "work_of_separation_J_per_m2": "The energy to part the interface into two relaxed slabs, with the film still strained.", "shortest_distance_across_A": "The shortest distance between an atom of the substrate and one of the film.", "interface_dipole_eV": "How far joining raises the film's levels against the substrate's, from where a common vacuum level puts them."}, "search": ["the learned potential PET-MAD, with D3's dispersion, relaxed 30 placings of 3 pairs of endings, and has a work of separation of 3.22 J/m² for this one", "SiGe ends, before relaxing and in one cell of its face, in SiGe, SiGe at 2.0 Å", "Zr₅Ge₃ ends, before relaxing and in one cell of its face, in Zr₂, Zr₂ at 0.6 Å, Ge₂ at 0.9 Å, Ge₂ at 2.5 Å", "the far face of SiGe, away from the interface, is capped with hydrogen, which the count of atoms includes"], "other_endings": ["in the same DFT with Zr₅Ge₃ ending in Ge₂, Zr₂ at 0.4 Å, Zr₂ at 0.9 Å, Zr₂Ge₂ at 2.7 Å, which ranks 0.77 J/m² behind: electron barrier 0.68 eV, hole barrier 0.33 eV, dipole −0.47 eV and work of separation 2.31 J/m², with a bare work function of 4.38 eV for Zr₅Ge₃ and Ge–Si nearest across (its joined cell's furthest atom, of Zr, moved 0.59 Å; less sure, for states deep in a bare slab's gap)", "in the same DFT with Zr₅Ge₃ ending in Zr₂Ge₂, Zr₂ at 1.8 Å, Zr₂ at 2.3 Å, Ge₂ at 2.7 Å, which ranks 1.12 J/m² behind: electron barrier 0.80 eV, hole barrier 0.20 eV, dipole −1.31 eV and work of separation 2.11 J/m², with a bare work function of 3.67 eV for Zr₅Ge₃ and Ge–Si nearest across (its joined cell's furthest atom, of Ge, moved 0.25 Å; less sure, for states deep in a bare slab's gap)"], "bonding": "shortest distance across 2.58 Å (Ge–Si, the film's atom first); contacts within 1.17 times their covalent radii and 0.7 Å of both atoms' shortest: Ge–Si 2.3 per nm² at 2.58 Å, Zr–Ge 11.6 per nm² at 2.72–3.19 Å, Zr–Si 16.2 per nm² at 2.73–3.25 Å", "structure": {"cell_A": [[0.0, 5.53, 0.0], [-7.821, 0.0, 0.0], [0.0, 0.0, 50.4]], "symbols": "Ge Si Ge Si Ge Si Ge Si Ge Si Ge Si Ge Si Ge Si Ge Si Ge Si Ge Si Ge Si H H Ge Si Ge Si Ge Si Ge Si Ge Si Ge Si Ge Si Ge Si Ge Si Ge Si Ge Si Ge Si H H Zr Zr Ge Ge Zr Zr Zr Zr Ge Ge Ge Ge Zr Zr Zr Zr Zr Zr Ge Ge Zr Zr Zr Zr Ge Ge Ge Ge Zr Zr Zr Zr", "substrate_atoms": 52, "positions_from_the_learned_potential_A": [[-1.95, 2.75, 7.98], [-7.81, 1.4, 7.97], [-3.9, 0.0, 9.9], [-1.95, 4.15, 9.9], [-1.95, 2.77, 11.86], [-3.91, 1.38, 11.86], [-3.91, 0.0, 13.81], [-1.96, 4.15, 13.81], [-1.96, 2.77, 15.77], [-3.91, 1.38, 15.77], [-3.91, 5.53, 17.72], [-1.96, 4.15, 17.72], [-1.96, 2.77, 19.68], [-3.91, 1.38, 19.68], [-3.91, 0.0, 21.63], [-1.96, 4.15, 21.63], [-1.96, 2.77, 23.59], [-3.91, 1.38, 23.59], [-3.93, 0.02, 25.57], [-1.98, 4.16, 25.52], [-1.94, 2.74, 27.44], [-3.93, 1.39, 27.55], [-3.85, 0.05, 29.53], [-1.87, 4.01, 29.47], [-1.95, 3.64, 6.73], [-7.81, 0.52, 6.76], [-5.86, 2.75, 7.98], [-3.9, 1.4, 7.97], [-7.81, 0.0, 9.9], [-5.86, 4.15, 9.9], [-5.86, 2.77, 11.86], [-7.82, 1.38, 11.86], [0.0, 0.0, 13.81], [-5.87, 4.15, 13.81], [-5.87, 2.77, 15.77], [0.0, 1.38, 15.77], [0.0, 5.53, 17.72], [-5.87, 4.15, 17.72], [-5.87, 2.77, 19.68], [0.0, 1.38, 19.68], [0.0, 0.0, 21.63], [-5.87, 4.15, 21.63], [-5.87, 2.77, 23.59], [0.0, 1.38, 23.59], [-7.81, 5.49, 25.49], [-5.86, 4.12, 25.59], [-5.9, 2.81, 27.62], [-7.8, 1.38, 27.39], [-0.07, 0.23, 29.42], [-6.36, 3.57, 30.03], [-5.86, 3.64, 6.73], [-3.9, 0.52, 6.76], [-2.68, 0.81, 43.61], [-6.79, 3.57, 43.6], [-7.73, 0.8, 43.67], [-1.74, 3.57, 43.67], [-5.72, 0.8, 41.91], [-3.74, 3.57, 41.91], [-0.82, 2.19, 41.32], [-0.82, 4.95, 41.32], [-6.24, 3.57, 40.94], [-3.22, 0.8, 40.94], [-7.13, 0.81, 39.35], [-2.33, 3.57, 39.35], [-4.73, 2.19, 38.95], [-4.73, 4.95, 38.95], [-7.63, 3.57, 38.42], [-1.83, 0.8, 38.42], [-6.73, 0.8, 36.6], [-2.73, 3.57, 36.6], [-3.87, 0.81, 36.6], [-5.6, 3.57, 36.6], [-1.83, 0.79, 34.82], [-7.69, 3.56, 34.89], [-4.73, 2.18, 34.29], [-4.72, 4.96, 34.26], [-2.33, 3.53, 33.82], [-7.16, 0.82, 33.82], [-3.22, 0.85, 32.28], [-6.3, 3.55, 32.51], [-0.83, 2.19, 31.65], [-0.84, 4.94, 31.85], [-3.79, 3.56, 31.37], [-5.82, 0.8, 31.32]], "relaxed_positions_A": [[-1.95, 2.75, 7.98], [-7.81, 1.4, 7.97], [-3.9, 0.0, 9.9], [-1.95, 4.15, 9.9], [-1.95, 2.77, 11.86], [-3.91, 1.38, 11.86], [-3.91, 0.0, 13.81], [-1.96, 4.15, 13.81], [-1.96, 2.77, 15.77], [-3.91, 1.38, 15.77], [-3.91, 5.53, 17.72], [-1.96, 4.15, 17.72], [-1.96, 2.77, 19.68], [-3.91, 1.38, 19.68], [-3.91, 0.0, 21.63], [-1.96, 4.15, 21.63], [-1.96, 2.77, 23.59], [-3.91, 1.38, 23.59], [-3.91, 0.0, 25.56], [-1.96, 4.13, 25.54], [-1.91, 2.74, 27.5], [-3.91, 1.4, 27.52], [-3.88, 0.08, 29.54], [-1.9, 4.04, 29.52], [-1.95, 3.64, 6.73], [-7.81, 0.52, 6.76], [-5.86, 2.75, 7.98], [-3.9, 1.4, 7.97], [-7.81, 0.0, 9.9], [-5.86, 4.15, 9.9], [-5.86, 2.77, 11.86], [-7.82, 1.38, 11.86], [0.0, 0.0, 13.81], [-5.87, 4.15, 13.81], [-5.87, 2.77, 15.77], [0.0, 1.38, 15.77], [0.0, 5.53, 17.72], [-5.87, 4.15, 17.72], [-5.87, 2.77, 19.68], [0.0, 1.38, 19.68], [0.0, 0.0, 21.63], [-5.87, 4.15, 21.63], [-5.87, 2.77, 23.59], [0.0, 1.38, 23.59], [-7.82, 5.49, 25.5], [-5.86, 4.13, 25.57], [-5.88, 2.79, 27.58], [-7.78, 1.34, 27.44], [0.03, 0.11, 29.47], [-6.24, 3.53, 29.94], [-5.86, 3.64, 6.73], [-3.9, 0.52, 6.76], [-2.7, 0.89, 43.65], [-6.82, 3.66, 43.65], [-7.75, 0.89, 43.71], [-1.76, 3.66, 43.71], [-5.74, 0.89, 41.95], [-3.77, 3.65, 41.95], [-0.85, 2.27, 41.36], [-0.84, 5.04, 41.36], [-6.27, 3.65, 40.98], [-3.25, 0.89, 40.98], [-7.15, 0.89, 39.4], [-2.36, 3.66, 39.4], [-4.75, 2.27, 38.99], [-4.75, 5.04, 38.99], [-7.66, 3.66, 38.46], [-1.85, 0.89, 38.46], [-6.75, 0.89, 36.65], [-2.76, 3.65, 36.65], [-3.89, 0.89, 36.65], [-5.62, 3.66, 36.65], [-1.83, 0.85, 34.88], [-7.71, 3.66, 34.94], [-4.79, 2.27, 34.31], [-4.72, 5.05, 34.3], [-2.35, 3.58, 33.89], [-7.17, 0.89, 33.87], [-3.23, 0.95, 32.33], [-6.35, 3.67, 32.52], [-0.85, 2.27, 31.66], [-0.89, 5.03, 31.96], [-3.8, 3.63, 31.44], [-5.82, 0.89, 31.36]], "largest_force_eV_per_A": 0.071}, "notes_on_the_results": {"warnings": ["Alone, the slab of SiGe has states deep in its gap, as a face that isn't fully reconstructed does. Its bare levels, the dipole and the work may therefore be far from a real surface's, and so may the line-up where the crystals hardly bond."]}, "run_times": ["structure search with the learned potential PET-MAD and D3 (84 atoms): 178 s on 16 vCPUs (AMD EPYC).", "r²SCAN+rVV10 potentials and edges of a bulk crystal in our DFT code (2 atoms): 3 s on 16 vCPUs (AMD EPYC).", "HSE06 band edges of a bulk crystal in our DFT code (2 atoms): 4 s on 16 vCPUs (AMD EPYC).", "r²SCAN+rVV10 relaxation of a slab in our DFT code, 7 runs (32 to 84 atoms): 33 to 416 s each on 16 vCPUs (AMD EPYC, Intel Xeon).", "r²SCAN+rVV10 single point of a slab in our DFT code, 7 runs (32 to 84 atoms): 39 to 228 s each on 16 vCPUs (Intel Xeon)."]}